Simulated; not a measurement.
{"formula": "CuTi2Te4", "space_group": "Fd-3m", "property": "magnetocrystalline anisotropy and orbital moments", "method": {"name": "r²SCAN with spin–orbit coupling, by second variation with a local stand-in for r²SCAN's exchange–correlation kernel in the spins' response", "program": "dft", "known_error": "We haven't tested its orbital moments against measurements."}, "notes": ["Orbital moments are means over a site's atoms, within atomic spheres, in second variation, and positive where parallel to the atom's spin.", "The finest k-mesh has 125 points, with 197 empty bands and a smearing of 0.1 eV.", "The remaining notes are on the crystal's structure and ground state.", "r²SCAN+rVV10 can give a metal moments that are too large, or that the real one lacks, and can choose the wrong order."], "values": {"anisotropy_constant_MJ_per_m3": null, "spin_magnetisation_T": 0.07, "orbital_moments_μB": {"spins along a": {"Cu": 0.003, "Ti": -0.011, "Te": 0.003}}}, "structure": {"origin_choice": 2, "cell": {"a": 11.306}, "sites": [["Cu", "8a", 0.125, 0.125, 0.125], ["Ti", "16d", 0.5, 0.5, 0.5], ["Te", "32e", 0.2532, 0.2532, 0.2532]], "relaxed_in": "r²SCAN+rVV10", "starting_structure": "a guess, made by putting other elements into another crystal's structure, and relaxing or resizing it with learned potentials"}, "ground_state": {"method": "r²SCAN+rVV10", "program": "dft", "energy_above_hull_meV_per_atom": 41, "magnetic_order": "ferromagnetic"}, "notes_on_the_results": {"notes": ["Spin–orbit coupling is added to the collinear state by second variation. In r²SCAN the spin moments within atomic spheres are Cu −0.04, Ti 0.57, Te −0.05 μB.", "The crystal and its order are cubic, so to second order in the coupling no direction is favoured. The fourth-order constant that is left isn't calculated. In a metal it is usually some hundredths of a MJ/m³, but can be much more where an atom has a large orbital moment."]}, "run_times": {"this_property": ["r²SCAN single point with force-theorem magnetic anisotropy (14 atoms, 5×5×5 k-mesh, spin-polarised): 3.4 min on 4 vCPUs (Intel Xeon)."]}}